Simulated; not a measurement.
{"property": "how strain changes a point defect's energies", "host": "bixbyite In2O3", "formula": "In2O3", "defect": "W on a site of In paired with an interstitial O", "symbol": "W_In–O_i", "method": "Plane-wave PAW DFT, in a supercell of 160 sites with one k-point away from Γ, Gaussian smearing of 0.01 eV and no symmetry, at 0 K and without vibrations, dispersion or spin–orbit coupling. Each charge starts from its own lowest site, structure and spin, which a search of many sites, rebonded shapes and random moves had found in r²SCAN and HSE06, without strain and with an older build. HSE06 relaxed the atoms to 0.005 eV/Å without strain, and to 0.01 at each strain of the series. DD-r²SCAN and r²SCAN each moved the atoms again, without strain. Each method has its own lattice and elastic constants, and its cutoff's middle is 510 eV in HSE06, 570 eV in DD-r²SCAN and 570 eV in r²SCAN. DD-r²SCAN is a dielectric-dependent global hybrid on r²SCAN, whose 23.2% of exact exchange is the inverse of r²SCAN's optical permittivity. Each relaxed cell was searched for lower electronic states. A strained one starts from the unstrained structure and magnetic order, so another form may come lower under strain. Dipoles come from the stress less the perfect supercell's, averaged over the defect's own symmetry. Charged formation energies have Kumagai and Oba's correction, with r²SCAN's static permittivity and its slope in the strain. Their dipoles take the band edge's own slope, in place of the program's estimated offset.", "known_error": "Against measurements, and as a share of their mean size, HSE06 missed the volumes of 12 dopants in Si, Ge, GaAs and diamond by 20% on average, the pressure shifts of 16 levels in Si, Ge, GaAs and InP by 19%, and the traceless dipoles of 6 defects in Si and diamond by 26%, with every clear sign right. Most of those levels' shifts are largely the band's own. No other host was checked, and so no oxide or nitride.", "definitions": "Strain and stress are positive in tension. The conventional cell's a lies along x and its b in the plane of x and y, and tensors are listed as xx, yy, zz, yz, xz and xy. The elastic dipole is minus the formation energy's slope in the strain, with the atoms' chemical potentials fixed. The relaxation volume is that energy's slope in the pressure, where 1 Å³ is 6.24 meV/GPa. It's the crystal's change of volume at a fixed number of sites. An atom's listed neighbours are only its nearest, and may leave out bonds that are over about a tenth longer. A charged defect's values depend on where its electrons go, and have the Fermi level tied to the valence band's top unless they name the conduction band. Where a strain splits either edge, dipoles and slopes take its mean, while the series takes the highest valence state and the lowest conduction one. Under biaxial strain the crystal is a film on the named plane with a free face, and under uniaxial stress a bar along the named direction with free sides, both by linear elasticity. Slopes are for the printed orientation under each equivalent plane or direction. The series takes at each sign the one that lowers the energy most, as if the defect could turn. Each charge is oriented and turned by itself, so the difference of two charges' printed slopes needn't be a level's. The values hold only for the printed form and its copies under the host's symmetry. Any form on an unlike site or along an unlike bond wasn't strained, though it can lie close in energy and have slopes of the other sign.", "notes": ["In HSE06 the correction for the charge's images gives +3 Å³ of the relaxation volume of the charge +3, which is less sure for that."], "host_crystal": {"space_group": "Ia-3", "a_b_c_Å": {"HSE06": [10.139, 10.139, 10.139], "DD-r²SCAN": [10.079, 10.079, 10.079], "r²SCAN": [10.157, 10.157, 10.157]}, "volume_per_atom_Å3": {"HSE06": 13.03, "DD-r²SCAN": 12.8, "r²SCAN": 13.1}, "bulk_modulus_GPa": {"HSE06": 171, "DD-r²SCAN": 186, "r²SCAN": 169}, "elastic_constants_in_HSE06_GPa": {"C11": 260, "C12": 127, "C44": 67}, "band_gap_eV": {"HSE06": 2.64, "DD-r²SCAN": 3.67, "r²SCAN": 1.67}, "gap_under_pressure_meV_per_GPa": {"HSE06": 37.1, "DD-r²SCAN": 35.6, "r²SCAN": 33.7}, "dipole_to_add_per_unit_charge_for_the_conduction_band_in_HSE06_eV": [6.3, 6.3, 6.3, 0.0, 0.0, 0.0]}, "states": [{"charge": 3, "net_spin_μB": 0, "structure_in_HSE06": {"point_group_within_0.1_Å": "1", "in_words": "One W has 7 O at 1.84 to 2.06 Å, and lies 0.18 Å from a site of In, which in the perfect crystal has 6 neighbours at a mean 2.19 Å. One O lies between the sites, with 1 O at 1.43 Å, 1 W at 2.00 Å and 1 In at 2.23 Å. One O has 1 O at 1.43 Å, 1 W at 2.04 Å and 1 In at 2.27 Å, and lies 0.57 Å from a site of O, which in the perfect crystal has 4 neighbours at a mean 2.18 Å. The host's other largest moves are O by 0.31 Å.", "nearest_atoms_Å": ["O 0.31 -0.74 0.48", "O -0.85 0.09 0.45", "W 0.54 0.66 -0.93", "O 1.33 1.52 0.50", "O 1.93 -0.53 -1.52", "O -0.91 1.82 -1.50", "O 1.54 1.90 -2.05", "O -0.61 -0.70 -1.96", "In 0.19 -2.13 2.23", "In -2.21 0.61 2.18"]}, "Bader_charges_and_volumes_in_HSE06": "W +3.19 e and 8.5 Å³; O -0.62 e and 10.4 Å³; O -0.67 e and 10.1 Å³; the perfect host's In +1.97 e and 12.1 Å³; the perfect host's O -1.32 e and 13.6 Å³", "elastic_dipole_eV": {"HSE06": [6.7, 7.6, 9.7, -1.8, -1.5, -1.2], "DD-r²SCAN": [6.8, 7.6, 9.8, -2.0, -1.8, -1.2], "r²SCAN": [6.8, 7.5, 9.8, -1.8, -1.8, -0.8]}, "relaxation_volume_Å3": {"HSE06": 7.5, "DD-r²SCAN": 6.9, "r²SCAN": 7.6}, "relaxation_volume_with_the_Fermi_level_at_the_conduction_band_Å3": {"HSE06": 25.3, "DD-r²SCAN": 24.0, "r²SCAN": 23.8}, "slopes_of_the_formation_energy": {"meV_per_%_of_biaxial_strain": {"(0 0 1)": {"HSE06": -48, "DD-r²SCAN": -45, "r²SCAN": -45}, "(0 1 0)": {"HSE06": -90, "DD-r²SCAN": -88, "r²SCAN": -91}, "(1 0 0)": {"HSE06": -108, "DD-r²SCAN": -106, "r²SCAN": -105}}, "meV_per_%_of_strain_under_uniaxial_stress": {"[1 1 0]": {"HSE06": 0, "DD-r²SCAN": 0, "r²SCAN": -4}, "[1 -1 0]": {"HSE06": -32, "DD-r²SCAN": -31, "r²SCAN": -26}, "[1 0 -1]": {"HSE06": -51, "DD-r²SCAN": -55, "r²SCAN": -55}, "[1 0 1]": {"HSE06": -10, "DD-r²SCAN": -6, "r²SCAN": -7}, "[0 1 -1]": {"HSE06": -60, "DD-r²SCAN": -63, "r²SCAN": -60}, "[0 1 1]": {"HSE06": -13, "DD-r²SCAN": -10, "r²SCAN": -12}}}}, {"charge": 1, "net_spin_μB": 0, "structure_in_HSE06": {"point_group_within_0.1_Å": "1", "in_words": "One W has 6 O at 1.81 to 2.12 Å and 1 O at 2.32 Å, and lies 0.27 Å from a site of In, which in the perfect crystal has 6 neighbours at a mean 2.19 Å. One O has 1 W at 1.88 Å and 2 In at 2.13 to 2.23 Å, and lies 0.74 Å from a site of O, which in the perfect crystal has 4 neighbours at a mean 2.18 Å. One O lies between the sites, with 1 W at 1.81 Å and 1 In at 2.20 Å.", "nearest_atoms_Å": ["O 1.21 0.31 -0.34", "O -0.87 -0.85 -0.35", "W -0.34 0.54 0.69", "O -1.16 1.69 -0.59", "O -1.80 -0.48 1.72", "O 0.79 -0.58 2.00", "O -1.32 1.95 1.93", "In 2.37 0.79 -2.06", "In -0.01 -1.89 -2.09", "In 2.35 -1.43 0.47", "O 1.21 2.03 1.56"]}, "Bader_charges_and_volumes_in_HSE06": "W +3.20 e and 8.8 Å³; O -1.21 e and 11.9 Å³; O -1.12 e and 11.2 Å³", "elastic_dipole_eV": {"HSE06": [0.4, 2.1, 2.4, 1.3, -1.1, 3.1], "DD-r²SCAN": [0.4, 2.1, 2.3, 1.3, -1.4, 3.1], "r²SCAN": [0.5, 2.2, 2.4, 1.3, -1.2, 2.8]}, "relaxation_volume_Å3": {"HSE06": 1.5, "DD-r²SCAN": 1.4, "r²SCAN": 1.6}, "relaxation_volume_with_the_Fermi_level_at_the_conduction_band_Å3": {"HSE06": 7.5, "DD-r²SCAN": 7.1, "r²SCAN": 7.0}, "slopes_of_the_formation_energy": {"meV_per_%_of_biaxial_strain": {"(0 0 1)": {"HSE06": -2, "DD-r²SCAN": -2, "r²SCAN": -4}, "(0 1 0)": {"HSE06": -7, "DD-r²SCAN": -7, "r²SCAN": -7}, "(1 0 0)": {"HSE06": -41, "DD-r²SCAN": -39, "r²SCAN": -41}}, "meV_per_%_of_strain_under_uniaxial_stress": {"[1 1 0]": {"HSE06": -42, "DD-r²SCAN": -41, "r²SCAN": -38}, "[1 -1 0]": {"HSE06": 41, "DD-r²SCAN": 40, "r²SCAN": 36}, "[1 0 -1]": {"HSE06": -17, "DD-r²SCAN": -21, "r²SCAN": -18}, "[1 0 1]": {"HSE06": 12, "DD-r²SCAN": 16, "r²SCAN": 13}, "[0 1 -1]": {"HSE06": 3, "DD-r²SCAN": 4, "r²SCAN": 3}, "[0 1 1]": {"HSE06": -31, "DD-r²SCAN": -31, "r²SCAN": -31}}}}], "levels": [{"transition": "(+3/+1)", "above_the_valence_band_eV": {"HSE06": 1.11, "DD-r²SCAN": 1.45, "r²SCAN": 0.28}, "growth_of_its_distance_from_the_valence_band_meV_per_GPa": {"HSE06": -19, "DD-r²SCAN": -17, "r²SCAN": -19}, "growth_of_its_distance_from_the_conduction_band_meV_per_GPa": {"HSE06": 56, "DD-r²SCAN": 53, "r²SCAN": 52}}], "agreement_of_the_methods": "Each of the defect's volumes and slopes has 3 methods. Of the 20 that aren't close to zero, they agree on every sign, and their range is a median 7% of the largest size. They agree on the order of the charges' volumes.", "series_in_HSE06": {"hydrostatic_pressure": {"volume_change_%": [-1.5, 0.0, 1.5], "pressure_GPa": [2.66, 0.0, -2.47], "band_gap_eV": [2.734, 2.637, 2.543], "charge_+3": {"change_in_formation_energy_meV": [121, 0, -122], "the_same_at_the_conduction_band_meV": [410, 0, -405], "mean_distance_from_W_to_its_7_nearest_O_Å": [1.961, 1.965, 1.97], "mean_distance_from_O_to_its_1_nearest_O_Å": [1.426, 1.427, 1.428]}, "charge_+1": {"change_in_formation_energy_meV": [24, 0, -25], "the_same_at_the_conduction_band_meV": [120, 0, -120], "mean_distance_from_W_to_its_3_nearest_O_Å": [1.866, 1.865, 1.862], "mean_distance_from_O_to_its_1_nearest_W_Å": [1.846, 1.844, 1.839]}, "(+3/+1)_above_the_valence_band_eV": [1.058, 1.106, 1.155]}, "biaxial_strain_on_(0 0 1)_unless_another_is_named": {"strain_%": [-2.0, -1.0, 0.0, 1.0, 2.0], "stress_GPa": [-5.54, -2.7, 0.0, 2.56, 4.99], "volume_change_per_unit_strain": 1.02, "band_gap_eV": [2.72, 2.685, 2.637, 2.558, 2.467], "rise_of_the_valence_top_beyond_its_mean_slope_meV": [38, 15, 0, 13, 33], "charge_+3": {"plane": ["(0 0 1)", "(0 0 1)", null, "(1 0 0)", "(1 0 0)"], "change_in_formation_energy_meV": [194, 90, 0, -75, -139], "the_same_at_the_conduction_band_meV": [441, 232, 0, -313, -650], "mean_distance_from_W_to_its_7_nearest_O_Å": [1.96, 1.962, 1.965, 1.969, 1.972], "mean_distance_from_O_to_its_1_nearest_O_Å": [1.429, 1.428, 1.427, 1.428, 1.429]}, "charge_+1": {"plane": ["(0 0 1)", "(0 0 1)", null, "(1 0 0)", "(1 0 0)"], "change_in_formation_energy_meV": [58, 21, 0, -26, -45], "the_same_at_the_conduction_band_meV": [140, 69, 0, -106, -216], "mean_distance_from_W_to_its_3_nearest_O_Å": [1.865, 1.865, 1.865, 1.86, 1.855], "mean_distance_from_O_to_its_1_nearest_W_Å": [1.843, 1.843, 1.844, 1.838, 1.831]}, "(+3/+1)_above_the_valence_band_eV": [1.038, 1.072, 1.106, 1.13, 1.153]}, "uniaxial_stress_along_[1 1 0]_unless_another_is_named": {"strain_%": [-1.0, 0.0, 1.0], "stress_GPa": [-1.81, 0.0, 1.74], "volume_change_per_unit_strain": 0.35, "band_gap_eV": [2.654, 2.637, 2.612], "rise_of_the_valence_top_beyond_its_mean_slope_meV": [5, 0, 3], "charge_+3": {"direction": ["[1 1 0]", null, "[0 1 -1]"], "change_in_formation_energy_meV": [14, 0, -51], "the_same_at_the_conduction_band_meV": [63, 0, -128], "mean_distance_from_W_to_its_7_nearest_O_Å": [1.964, 1.965, 1.967], "mean_distance_from_O_to_its_1_nearest_O_Å": [1.427, 1.427, 1.428]}, "charge_+1": {"direction": ["[1 -1 0]", null, "[1 1 0]"], "change_in_formation_energy_meV": [-37, 0, -41], "the_same_at_the_conduction_band_meV": [-21, 0, -67], "mean_distance_from_W_to_its_3_nearest_O_Å": [1.865, 1.865, 1.864], "mean_distance_from_O_to_its_1_nearest_W_Å": [1.84, 1.844, 1.839]}, "(+3/+1)_above_the_valence_band_eV": [1.081, 1.106, 1.111]}}, "run_times": ["HSE06 relaxation and search for lower states of the perfect supercell, in the DFT code (160 atoms): 33 s on one H200.", "HSE06 relaxation and search for lower states, in the DFT code, 2 runs (161 atoms): 33 to 35 s each on one H100.", "HSE06 relaxations and searches for lower states under strain of the perfect supercell, in the DFT code (160 atoms): 53 s on one H100.", "HSE06 relaxations and searches for lower states under strain of the perfect supercell, in the DFT code, 5 runs (160 atoms): 51 to 116 s each on one H200.", "HSE06 relaxations and searches for lower states under strain, in the DFT code, 2 runs (161 atoms): 223 to 234 s each on one H100.", "DD-r²SCAN relaxation and search for lower states of the perfect supercell, in the DFT code (160 atoms): 50 s on one H100.", "DD-r²SCAN relaxation and search for lower states, in the DFT code, 2 runs (161 atoms): 47 to 48 s each on one H100.", "r²SCAN relaxation and search for lower states of the perfect supercell, in the DFT code (160 atoms): 91 s on 16 vCPUs (AMD EPYC).", "r²SCAN relaxation and search for lower states, in the DFT code, 2 runs (161 atoms): 120 to 292 s each on 16 vCPUs (AMD EPYC, Intel Xeon)."]}